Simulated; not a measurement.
{"formula": "CaPtAl2Si", "space_group": "I4mm", "property": "Bader charges", "method": {"name": "r²SCAN, with Bader's analysis of the density", "program": "our DFT code", "known_error": "In our tests on over 100 crystals, our DFT code's and VASP's mean charges of an element differed by 0.01 e in the median, and by about 0.3 e at most, in perchlorates, where our DFT code's match a calculation with all the electrons."}, "notes": ["A Bader charge is not an oxidation state: in a salt it's usually smaller, and in an alloy it also counts how the atoms share the space.", "Our own script averages the atoms' charges, and gives any maximum of the density on a bond between two like atoms of a non-metal or metalloid to those atoms.", "Electrons between the atoms, as in an electride, count as an atom's unless the density has a maximum there.", "The values leave out spin–orbit coupling."], "values": {"mean_charges_e": {"Ca": 1.42, "Pt": -3.15, "Al": 1.81, "Si": -1.89}, "mean_basin_volumes_Å3": {"Ca": 13.3, "Pt": 34.9, "Al": 7.8, "Si": 28.6}}, "structure": {"cell": {"a": 4.094, "c": 11.035}, "sites": [["Ca", "2a", 0, 0, 0], ["Pt", "2a", 0, 0, 0.3754], ["Al", "4b", 0, 0.5, 0.247], ["Si", "2a", 0, 0, 0.5967]], "relaxed_in": "r²SCAN", "starting_structure": "a guess, made by putting other elements into another crystal's structure, and relaxing or resizing it with learned potentials"}, "ground_state": {"method": "r²SCAN", "program": "our DFT code", "energy_above_hull_meV_per_atom": 0, "magnetic_order": "none"}, "run_times": {"this_property": ["Our DFT code, r²SCAN single point with Bader charges (5 atoms, 972 k-points): 13 s on 4 vCPUs (AMD EPYC)."]}}